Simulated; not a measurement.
{"material": "P6₃/mmc Ru(10-10) on I4/mmm Bi₂O₂Se(112)", "family": "metals on semiconductors and insulators", "design": {"substrate": "Bi2O2Se", "film": "Ru", "fit": 1}, "method": "One abrupt interface between two stoichiometric slabs in vacuum, at 0 K, with the film strained to the substrate. Indices are on the axes of each space group's standard setting. Each crystal was relaxed beforehand in r²SCAN+rVV10 in VASP. The learned potential PET-MAD ranked its faces and endings, and with D3 chose the arrangement, and but for magnetic metals and some other magnets set the film's thinning and inner displacements and each slab's far face, which DFT holds as they are. r²SCAN+rVV10 in our DFT code (PAW, 480 eV, dipole correction) relaxed up to 6 Å on each side of the interface, and the same atoms of each slab alone, for up to three pairs of endings. The values are those of the pair with the highest work of separation less the cost of its two cuts, which is the potential's less what the bare slabs gain in DFT. Band edges are those of the unstrained bulk crystals in HSE06, plus any spin–orbit shift, lined up by the atoms' potentials in each slab's middle, and followed to the interface along any field there. The spin–orbit shifts of Bi₂O₂Se are HSE06's own, on that build. They're how far the whole zone's edges move, against the mean potential, when the coupling is turned on.", "check_against_measurements": {"summary": "The barriers were compared with published measurements on 249 pairs, whatever face was measured and with a pair's two barriers related by its measured gap, and were 0.45 eV off for electrons and 0.53 for holes (root mean square), with the largest misses on wide gaps. Their differences between two substrates under one metal beat predicting none, though for electrons only narrowly without the gaps of over 5 eV, but those between two metals on one substrate didn't: they were 0.44 eV off against 0.38, though 70% of those measured at 0.2 eV or more had the right sign. The works were compared with those of 62 pairs, mostly from liquid drops on ceramics or glass and then raised by 28% (the median by which the solid metals' calculated surface energies exceed their liquids' measured surface tensions), and were 0.76 J/m² too high on average, most of all on nitrides, SiC and diamond, and their differences were worse than predicting none (1.04 against 0.54 J/m²). The dipole is unchecked. Where two metals' barriers were calculated to differ by 0.65 eV or more, the measured difference was typically a third of that, so a ranking of metals is the calculation's, and may not hold in real contacts. The 25 electron barriers that were calculated at 0.6 eV or less, with 1.5 eV or more for holes, were 0.5 eV too low on average. About a fifth of the library was added after this comparison: most of its magnets, ordered alloys and semimetals, every crystal of over 24 atoms, and those with Pr, Nd or a noble gas. Eleven electron barriers with those metals, seven of them Cr's, were then 0.77 eV off, or 0.43 without Cr on BN, which was 2.2 eV too low. Three more were stopped unfinished.", "properties": {"electron barrier": {"bar": "missed, with an error in a change of substrate of 0.63 eV, against a bar of 0.40 and 1.31 for predicting no change", "least_change_taken_as_resolved": "0.65 eV"}, "hole barrier": {"bar": "missed, with an error in a change of substrate of 0.80 eV, against a bar of 0.40 and 1.71 for predicting no change", "least_change_taken_as_resolved": "0.8 eV"}}, "failed": {"a barrier's change between two metals on one substrate": "an error of 0.44 eV, against a bar of 0.40 and 0.38 for predicting no change", "work of separation": "an error in a change of 1.04 J/m², against a bar of 0.45 and 0.54 for predicting no change"}}, "known_limit": "Against measurements of liquid metals on crystals with a gap, this method's works of separation did worse than predicting no change. They are those of ideal, clean faces, and can be many times the measured ones, above all on diamond, SiC and nitrides. Our DFT code often warns that a k-mesh, which is shifted off Γ, lacks the crystal's symmetry. For 107 bulk crystals with that warning, the HSE06 gaps were within 0.1 eV of VASP's. Its effect on the slabs is untested.", "warnings": ["Nothing tests how far the two crystals would react in time, or whether this interface could be grown. Other faces, endings or oxygen contents can give very different values."], "caution": "Some of these results are doubtful; see the notes after them.", "substrate": {"formula": "Bi2O2Se", "space_group": "I4/mmm", "lattice_lengths_A": [3.884, 3.884, 12.224], "face": "(112)", "cells_in_the_ending": 1, "outer_planes_before_relaxing": "Bi, O₂Se at 0.7 Å, Bi at 1.5 Å, Bi at 2.5 Å", "on_the_relaxed_bare_face": "each element's outermost atom lies at a depth of 0.0 Å for Bi, 0.4 Å for O and 0.4 Å for Se", "hse06_gap_eV": 0.86, "r2scan_rvv10_gap_without_spin_orbit_coupling_eV": 0.85, "spin_orbit_coupling_included": true, "bare_ionisation_energy_eV": 5.27, "bare_electron_affinity_eV": 4.41}, "film": {"formula": "Ru", "space_group": "P6_3/mmc", "lattice_lengths_A": [2.699, 2.699, 4.267], "face": "(10-10)", "cells_in_the_ending": 1, "outer_planes_before_relaxing": "Ru, Ru at 0.8 Å, Ru at 2.3 Å", "note": "The lattice lengths are the unstrained crystal's, and the bare levels the strained film's.", "bare_work_function_eV": 4.85}, "fit": "6 cells of Ru(10-10) on 2 of Bi₂O₂Se(112), with [1-210] along [1-10], in 73.6 Å² and 150 atoms; the film is strained by +4.7% and +1.8% in the plane and −1.6% along its normal", "values": {"electron_barrier_eV": null, "hole_barrier_eV": null, "work_of_separation_J_per_m2": 2.21, "shortest_distance_across_A": 2.17, "interface_dipole_eV": null}, "standard_errors": {"electron_barrier_eV": null, "hole_barrier_eV": null, "interface_dipole_eV": null}, "definitions": {"electron_barrier_eV": "The substrate's conduction edge less the Fermi level.", "hole_barrier_eV": "The Fermi level less the substrate's valence edge.", "work_of_separation_J_per_m2": "The energy to part the interface into two relaxed slabs, with the film still strained.", "shortest_distance_across_A": "The shortest distance between an atom of the substrate and one of the film.", "interface_dipole_eV": "How far joining raises the film's levels against the substrate's, from where a common vacuum level puts them.", "standard_errors": "Rough allowances for tied endings, a field in a slab, charge in r²SCAN's bands or a semimetal's gap on the k-mesh. They aren't statistical, and leave out the method's own error."}, "search": ["the learned potential PET-MAD, with D3's dispersion, relaxed 32 placings, and has a work of separation of 2.14 J/m² for this one", "Bi₂O₂Se ends, before relaxing and in one cell of its face, in Bi, O₂Se at 0.7 Å, Bi at 1.5 Å, Bi at 2.5 Å", "Ru ends, before relaxing and in one cell of its face, in Ru, Ru at 0.8 Å, Ru at 2.3 Å"], "other_endings": [], "bonding": "shortest distance across 2.17 Å (Ru–O, the film's atom first); contacts within 1.17 times their covalent radii and 0.7 Å of both atoms' shortest: Ru–O 5.4 per nm² at 2.17–2.24 Å, Ru–Se 8.1 per nm² at 2.43–2.55 Å, Ru–Bi 8.1 per nm² at 2.68–2.78 Å", "structure": {"cell_A": [[5.494, 0.0, 0.0], [0.0, 13.402, 0.0], [0.0, 0.0, 46.08]], "symbols": "Bi O O Se Bi Bi O O Se Bi Bi O O Se Bi Bi O O Se Bi Bi O O Se Bi Bi O O Se Bi Bi O O Se Bi Bi O O Se Bi Bi O O Se Bi Bi O O Se Bi Bi O O Se Bi Bi O O Se Bi Bi O O Se Bi Bi O O Se Bi Bi O O Se Bi Bi O O Se Bi Bi O O Se Bi Bi O O Se Bi Ru Ru Ru Ru Ru Ru Ru Ru Ru Ru Ru Ru Ru Ru Ru Ru Ru Ru Ru Ru Ru Ru Ru Ru Ru Ru Ru Ru Ru Ru Ru Ru Ru Ru Ru Ru Ru Ru Ru Ru Ru Ru Ru Ru Ru Ru Ru Ru Ru Ru Ru Ru Ru Ru Ru Ru Ru Ru Ru Ru", "substrate_atoms": 90, "positions_from_the_learned_potential_A": [[2.74, 0.8, 6.92], [4.05, 5.79, 7.25], [1.43, 5.79, 7.25], [5.49, 2.23, 7.28], [2.74, 4.15, 7.89], [5.49, 6.31, 8.84], [1.4, 4.52, 9.66], [4.09, 4.52, 9.66], [2.75, 1.18, 9.64], [0.0, 2.85, 10.34], [2.75, 5.12, 11.44], [4.12, 3.41, 12.17], [1.37, 3.41, 12.17], [5.49, 0.05, 12.17], [2.75, 1.69, 12.91], [5.49, 3.99, 13.94], [1.37, 2.28, 14.68], [4.12, 2.28, 14.68], [2.75, 5.63, 14.68], [5.49, 0.57, 15.42], [2.75, 2.87, 16.45], [4.12, 1.15, 17.18], [1.37, 1.15, 17.18], [5.49, 4.5, 17.18], [2.75, 6.14, 17.92], [5.49, 1.74, 18.95], [1.37, 0.03, 19.69], [4.12, 0.03, 19.69], [2.75, 3.38, 19.69], [5.49, 5.01, 20.43], [2.75, 0.61, 21.46], [4.12, 5.6, 22.2], [1.37, 5.6, 22.2], [5.49, 2.25, 22.2], [2.76, 3.81, 22.93], [0.01, 6.33, 23.8], [1.36, 4.51, 24.72], [4.14, 4.49, 24.72], [2.74, 1.07, 24.56], [0.02, 3.11, 25.78], [2.76, 5.28, 26.34], [4.14, 3.91, 27.4], [1.4, 3.89, 27.39], [0.03, 12.82, 27.9], [2.77, 1.94, 27.66], [2.74, 7.5, 6.92], [4.05, 12.49, 7.25], [1.43, 12.5, 7.25], [5.49, 8.93, 7.28], [2.74, 10.85, 7.89], [5.49, 13.01, 8.84], [1.4, 11.22, 9.66], [4.09, 11.22, 9.66], [2.75, 7.88, 9.64], [0.0, 9.56, 10.34], [2.75, 11.82, 11.44], [4.12, 10.11, 12.17], [1.37, 10.11, 12.17], [5.49, 6.76, 12.17], [2.75, 8.39, 12.91], [5.49, 10.69, 13.94], [1.37, 8.98, 14.68], [4.12, 8.98, 14.68], [2.75, 12.33, 14.68], [5.49, 7.27, 15.42], [2.75, 9.57, 16.45], [4.12, 7.85, 17.18], [1.37, 7.85, 17.18], [5.49, 11.2, 17.18], [2.75, 12.84, 17.92], [5.49, 8.44, 18.95], [1.37, 6.73, 19.69], [4.12, 6.73, 19.69], [2.75, 10.08, 19.69], [5.49, 11.72, 20.43], [2.75, 7.32, 21.46], [4.12, 12.3, 22.2], [1.37, 12.3, 22.2], [5.49, 8.95, 22.2], [2.76, 10.6, 23.0], [0.01, 13.03, 23.87], [1.38, 11.23, 24.81], [4.13, 11.22, 24.81], [2.74, 7.86, 24.47], [0.02, 9.63, 25.54], [2.77, 11.69, 26.63], [4.13, 10.06, 27.28], [1.41, 10.04, 27.27], [0.03, 6.57, 27.86], [2.77, 8.18, 27.63], [0.03, 2.85, 39.16], [4.15, 5.08, 38.56], [4.15, 2.85, 37.04], [2.78, 5.08, 36.3], [0.03, 2.85, 34.71], [4.15, 5.09, 33.97], [4.16, 2.87, 32.43], [2.77, 5.09, 31.61], [0.03, 2.85, 30.21], [4.16, 4.99, 29.32], [0.03, 11.78, 39.16], [4.15, 0.62, 38.56], [4.15, 11.79, 37.04], [2.78, 0.62, 36.3], [0.03, 11.79, 34.71], [4.15, 0.62, 34.01], [4.14, 11.78, 32.42], [2.77, 0.6, 31.73], [0.03, 11.79, 30.17], [4.18, 0.64, 29.54], [0.03, 7.32, 39.16], [4.15, 9.55, 38.56], [4.15, 7.32, 37.04], [2.78, 9.55, 36.3], [0.03, 7.32, 34.71], [4.15, 9.55, 34.0], [4.15, 7.32, 32.42], [2.77, 9.53, 31.66], [0.03, 7.32, 30.15], [4.16, 9.65, 29.47], [2.78, 2.85, 39.16], [1.4, 5.08, 38.56], [1.4, 2.85, 37.04], [0.03, 5.08, 36.3], [2.78, 2.85, 34.71], [1.4, 5.09, 33.97], [1.38, 2.87, 32.43], [0.03, 5.09, 31.62], [2.77, 2.86, 30.24], [1.38, 4.99, 29.32], [2.78, 11.78, 39.16], [1.4, 0.62, 38.56], [1.4, 11.79, 37.04], [0.03, 0.62, 36.3], [2.78, 11.79, 34.71], [1.4, 0.62, 34.01], [1.4, 11.78, 32.42], [0.03, 0.63, 31.76], [2.77, 11.77, 30.19], [1.37, 0.64, 29.54], [2.78, 7.32, 39.16], [1.4, 9.55, 38.56], [1.4, 7.32, 37.04], [0.03, 9.55, 36.3], [2.78, 7.32, 34.71], [1.4, 9.55, 34.0], [1.39, 7.32, 32.42], [0.03, 9.52, 31.66], [2.77, 7.28, 30.22], [1.38, 9.65, 29.47]], "relaxed_positions_A": [[2.74, 0.8, 6.92], [4.05, 5.79, 7.25], [1.43, 5.79, 7.25], [5.49, 2.23, 7.28], [2.74, 4.15, 7.89], [5.49, 6.31, 8.84], [1.4, 4.52, 9.66], [4.09, 4.52, 9.66], [2.75, 1.18, 9.64], [0.0, 2.85, 10.34], [2.75, 5.12, 11.44], [4.12, 3.41, 12.17], [1.37, 3.41, 12.17], [5.49, 0.05, 12.17], [2.75, 1.69, 12.91], [5.49, 3.99, 13.94], [1.37, 2.28, 14.68], [4.12, 2.28, 14.68], [2.75, 5.63, 14.68], [5.49, 0.57, 15.42], [2.75, 2.87, 16.45], [4.12, 1.15, 17.18], [1.37, 1.15, 17.18], [5.49, 4.5, 17.18], [2.75, 6.14, 17.92], [5.49, 1.74, 18.95], [1.37, 0.03, 19.69], [4.12, 0.03, 19.69], [2.75, 3.38, 19.69], [5.49, 5.01, 20.43], [2.75, 0.61, 21.46], [4.12, 5.6, 22.2], [1.37, 5.6, 22.2], [5.49, 2.25, 22.2], [2.75, 3.83, 23.0], [0.01, 6.35, 23.79], [1.37, 4.5, 24.75], [4.14, 4.48, 24.75], [2.74, 1.04, 24.53], [0.02, 3.14, 25.85], [2.76, 5.32, 26.36], [4.15, 3.97, 27.44], [1.39, 3.96, 27.44], [0.02, 12.9, 27.89], [2.77, 1.97, 27.64], [2.74, 7.5, 6.92], [4.05, 12.49, 7.25], [1.43, 12.5, 7.25], [5.49, 8.93, 7.28], [2.74, 10.85, 7.89], [5.49, 13.01, 8.84], [1.4, 11.22, 9.66], [4.09, 11.22, 9.66], [2.75, 7.88, 9.64], [0.0, 9.56, 10.34], [2.75, 11.82, 11.44], [4.12, 10.11, 12.17], [1.37, 10.11, 12.17], [5.49, 6.76, 12.17], [2.75, 8.39, 12.91], [5.49, 10.69, 13.94], [1.37, 8.98, 14.68], [4.12, 8.98, 14.68], [2.75, 12.33, 14.68], [5.49, 7.27, 15.42], [2.75, 9.57, 16.45], [4.12, 7.85, 17.18], [1.37, 7.85, 17.18], [5.49, 11.2, 17.18], [2.75, 12.84, 17.92], [5.49, 8.44, 18.95], [1.37, 6.73, 19.69], [4.12, 6.73, 19.69], [2.75, 10.08, 19.69], [5.49, 11.72, 20.43], [2.75, 7.32, 21.46], [4.12, 12.3, 22.2], [1.37, 12.3, 22.2], [5.49, 8.95, 22.2], [2.75, 10.62, 23.04], [0.01, 13.06, 23.86], [1.38, 11.23, 24.81], [4.12, 11.22, 24.81], [2.75, 7.83, 24.46], [0.01, 9.66, 25.58], [2.76, 11.72, 26.64], [4.14, 10.12, 27.29], [1.4, 10.11, 27.28], [0.02, 6.63, 27.88], [2.77, 8.2, 27.71], [0.02, 2.89, 39.2], [4.14, 5.12, 38.59], [4.14, 2.89, 37.08], [2.77, 5.12, 36.33], [0.03, 2.89, 34.74], [4.15, 5.13, 34.0], [4.16, 2.93, 32.46], [2.77, 5.09, 31.65], [0.02, 2.88, 30.24], [4.17, 5.04, 29.33], [0.02, 11.82, 39.2], [4.14, 0.65, 38.59], [4.14, 11.83, 37.08], [2.77, 0.65, 36.33], [0.03, 11.82, 34.74], [4.15, 0.65, 34.03], [4.14, 11.82, 32.45], [2.77, 0.62, 31.73], [0.02, 11.84, 30.19], [4.16, 0.68, 29.54], [0.02, 7.35, 39.2], [4.14, 9.59, 38.59], [4.14, 7.36, 37.08], [2.77, 9.59, 36.33], [0.03, 7.36, 34.74], [4.15, 9.59, 34.02], [4.14, 7.36, 32.45], [2.77, 9.57, 31.67], [0.02, 7.35, 30.2], [4.16, 9.71, 29.48], [2.77, 2.89, 39.2], [1.4, 5.12, 38.59], [1.4, 2.89, 37.08], [0.02, 5.12, 36.33], [2.77, 2.89, 34.74], [1.4, 5.13, 34.0], [1.38, 2.93, 32.46], [0.02, 5.11, 31.67], [2.77, 2.91, 30.25], [1.37, 5.03, 29.34], [2.77, 11.82, 39.2], [1.4, 0.65, 38.59], [1.4, 11.83, 37.08], [0.02, 0.65, 36.33], [2.77, 11.82, 34.74], [1.4, 0.65, 34.03], [1.4, 11.82, 32.45], [0.02, 0.65, 31.77], [2.77, 11.81, 30.23], [1.38, 0.68, 29.54], [2.77, 7.35, 39.2], [1.4, 9.59, 38.59], [1.4, 7.36, 37.08], [0.02, 9.59, 36.33], [2.77, 7.36, 34.74], [1.39, 9.59, 34.02], [1.4, 7.36, 32.45], [0.02, 9.59, 31.66], [2.77, 7.27, 30.27], [1.38, 9.71, 29.48]], "largest_force_eV_per_A": 0.06}, "notes_on_the_results": {"warnings": ["The Fermi level has reached r²SCAN's own conduction band, whose carriers hold it back, so the barriers are less sure. The edges are read just behind the relaxed atoms.", "The comparison with measurements had no search of the whole zone, and took every spin–orbit shift from r²SCAN, so it doesn't test how the edges of Bi₂O₂Se are found here."], "why_null": "Values of electron_barrier_eV, hole_barrier_eV and interface_dipole_eV that aren't known to be sound are left out."}, "run_times": ["structure search with the learned potential PET-MAD and D3 (150 atoms): 385 s on 16 vCPUs (AMD EPYC).", "r²SCAN+rVV10 potentials and edges of a bulk crystal in our DFT code (5 atoms): 5 s on 16 vCPUs (AMD EPYC).", "HSE06 band edges of a bulk crystal in our DFT code (5 atoms): 6 s on 16 vCPUs (AMD EPYC).", "r²SCAN+rVV10 relaxation of a slab in our DFT code, 3 runs (60 to 150 atoms): 54 to 1,202 s each on 16 vCPUs (Intel Xeon).", "r²SCAN+rVV10 single point of a slab in our DFT code (150 atoms): 389 s on 60 vCPUs (Intel Xeon).", "r²SCAN+rVV10 single point of a slab in our DFT code, 2 runs (60 to 90 atoms): 128 to 256 s each on 16 vCPUs (Intel Xeon).", "HSE06 band edges of Bi₂O₂Se, at listed points and over the zone, in our DFT code (5 atoms): 14 s on 16 vCPUs (AMD EPYC).", "HSE06 band edges of Bi₂O₂Se over the zone, without and with spin–orbit coupling, each started from r²SCAN, in our DFT code (5 atoms): 34 s on 16 vCPUs (Intel Xeon)."]}